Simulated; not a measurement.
{"title": "Ordered monolayers of R–PO(OH)₂ (R = octadecyl) on bare rutile SnO₂(110)", "method": "Plane-wave PAW DFT in VASP 6.6.1, at 0 K with no vibrations. rev-vdW-DF2 relaxed the structures, and r²SCAN+rVV10, optB88-vdW and BEEF-vdW are single points on those. The three vdW-DFs use VASP's recommended PAW datasets at 500 eV, and r²SCAN+rVV10 harder ones at 600 eV. The single points have real-space projectors, a dipole correction and on a metal a finer mesh of k-points than the relaxations. Smearing is Gaussian, of 0.15 eV on a metal and otherwise 0.03, and energies are extrapolated to none. At each density, rigid molecules with extended chains were packed from random starts, the learned potential PET-MAD-S with D3 relaxed and varied the best of those, and DFT relaxed the lowest few. The free molecule is the lowest of up to four conformers, with its chain extended. A second search on the potential began from the lowest arrangements of the heads and their protons that it had found with ethyl tails.", "known_errors": "This kind of calculation missed our marks against measured monolayers, each of which was compared at its measured density, or else at the one with the lowest energy per molecule. For 33 layers the change of work function was off by 0.5 to 0.6 eV (69 to 87%, by the functional), mostly too negative, which is about as poor as guessing one value. Only 8 of those were measured from a clean face, and there rev-vdW-DF2 was off by 0.4 eV (56%). The tilts of 22 were off by 23° (109%), mostly too large. The thicknesses of 13 were off by 18%, and the densities of 18 by 19%, both mostly too small. The energies are unchecked. A second, harder search of 55 random layers found a packing over 0.1 eV lower for 3 of them, by up to 0.3 eV (16%). It moved their changes of work function, which depend strongly on the packing, by about 0.14 eV (12%) on average, and by up to 1.6 eV. Finer k-points moved 16 layers' energies by at most 0.02 eV (0.3% on average). The layer is a perfect crystal with at most three molecules in its cell, on a flat face. So small a cell can space the heads unevenly, which overstates a layer's crowding. A real layer has disordered chains, domains and pinholes, and may rebuild the face, as thiolates do on Cu, Ag and Au by binding adatoms. The search started from the stated form of the head, with acidic protons free to move, so another form may be lower. No barrier to forming the layer, or to its falling apart, was calculated. The energies leave out the entropy that a gas loses on binding, and any solvent, so they don't by themselves say which density forms. ", "face": {"name": "bare rutile SnO₂(110)", "made": "The slab was cut from the bulk crystal, with 4 trilayers, of which the lowest 2 are held. Its back is bare and relaxed. It keeps the lattice constants of r²SCAN+rVV10, and was relaxed again in each layer's own cell.", "caveat": "Binding on this face changes with the number of layers. On the bare slab, split water is bound about 0.1 eV (6%) more weakly than with five or six."}, "molecule": {"formula": "C₁₈H₃₉O₃P", "smiles": "OP(=O)(O)CCCCCCCCCCCCCCCCCC", "R": "octadecyl"}, "equation": "R–PO(OH)₂ → RPO₃H* + H*", "notation": "* marks what is on the face, and a negative energy is downhill from the clean face and the gas. The H* is on one of the face's anions. A tilt is from the face's normal, and the thickness runs from the clean face's highest atom to each molecule's highest, both other than H, and is averaged over the cell's molecules. The change of work function is that of the vacuum level over the face, against that under the slab. It leaves out band bending.", "layers": [{"molecules_per_nm²": 4.66, "area_per_molecule_Å²": 21.5, "molecules_in_the_cell": 2, "k_points": "3×3", "energy_of_the_equation_per_molecule_eV": {"rev-vdW-DF2": -3.99, "r²SCAN+rVV10": -4.35, "optB88-vdW": -4.76, "BEEF-vdW": -3.07}, "energy_per_area_in_rev-vdW-DF2_eV_per_nm²": -18.6, "change_of_work_function_eV": {"rev-vdW-DF2": -2.1, "r²SCAN+rVV10": -2.14, "optB88-vdW": -2.1, "BEEF-vdW": -2.03}, "tilt_of_each_tail_degrees": [37, 38], "thickness_Å": 20.8, "gauche_bonds_within_the_cell's_tails": 0, "each_molecule's_bonds_to_the_face_Å": ["O–Sn 2.11, O–Sn 2.14", "none"], "packings_relaxed_with_the_potential": 476, "DFT's_other_packings_above_it_eV_per_molecule": [0.07, 0.18], "notes_on_the_results": {"doubts": ["Not every molecule has a bond to the face, going by distances.", "Protons moved as it relaxed. In each cell the molecules have given 1 to the face, where by the equation they give 2. The values are of the relaxed structure."]}}, {"molecules_per_nm²": 3.11, "area_per_molecule_Å²": 32.2, "molecules_in_the_cell": 2, "k_points": "2×3", "energy_of_the_equation_per_molecule_eV": {"rev-vdW-DF2": -4.67, "r²SCAN+rVV10": -5.12, "optB88-vdW": -5.42, "BEEF-vdW": -3.86}, "energy_per_area_in_rev-vdW-DF2_eV_per_nm²": -14.5, "change_of_work_function_eV": {"rev-vdW-DF2": -1.5, "r²SCAN+rVV10": -1.54, "optB88-vdW": -1.49, "BEEF-vdW": -1.43}, "tilt_of_each_tail_degrees": [56, 58], "thickness_Å": 14.5, "gauche_bonds_within_the_cell's_tails": 0, "each_molecule's_bonds_to_the_face_Å": ["O–Sn 2.09", "O–Sn 2.09, O–Sn 2.12"], "packings_relaxed_with_the_potential": 479, "DFT's_other_packings_above_it_eV_per_molecule": [0.01, 0.09], "doubts": ["Some of these results are doubtful; see the notes after them."], "notes_on_the_results": {"doubts": ["A proton has passed between the cell's heads, which hold 0 and 2 acidic H, so the equation gives only their average form."]}}, {"molecules_per_nm²": 2.33, "area_per_molecule_Å²": 42.9, "molecules_in_the_cell": 1, "k_points": "3×3", "energy_of_the_equation_per_molecule_eV": {"rev-vdW-DF2": -5.06, "r²SCAN+rVV10": -5.65, "optB88-vdW": -5.78, "BEEF-vdW": -4.23}, "energy_per_area_in_rev-vdW-DF2_eV_per_nm²": -11.8, "change_of_work_function_eV": {"rev-vdW-DF2": -1.22, "r²SCAN+rVV10": -1.24, "optB88-vdW": -1.21, "BEEF-vdW": -1.13}, "tilt_of_each_tail_degrees": [66], "thickness_Å": 11.3, "gauche_bonds_within_the_cell's_tails": 0, "each_molecule's_bonds_to_the_face_Å": ["O–Sn 2.06, O–Sn 2.07"], "packings_relaxed_with_the_potential": 240, "DFT's_other_packings_above_it_eV_per_molecule": [0.11, 0.12], "notes_on_the_results": {"doubts": ["Protons moved as it relaxed. In each cell the molecules have given 2 to the face, where by the equation they give 1. The values are of the relaxed structure."]}}], "between_the_densities": {"molecules_per_nm²_with_the_lowest_energy_per_molecule": {"rev-vdW-DF2": 2.33, "r²SCAN+rVV10": 2.33, "optB88-vdW": 2.33, "BEEF-vdW": 2.33}, "one_density_is_within_0.05_eV_of_the_lowest_in_every_method": true, "energy_of_each_added_molecule_eV": {"from 2.33 to 3.11 per nm²": {"rev-vdW-DF2": -3.5, "r²SCAN+rVV10": -3.6, "optB88-vdW": -4.3, "BEEF-vdW": -2.8}, "from 3.11 to 4.66 per nm²": {"rev-vdW-DF2": -2.6, "r²SCAN+rVV10": -2.8, "optB88-vdW": -3.5, "BEEF-vdW": -1.5}}, "note": "An added molecule's energy is a small difference between two layers, which magnifies their errors several times."}, "structure_of_one_layer": {"molecules_per_nm²": 3.11, "cell_Å": [[7.864, 5.499, 0.0], [-3.845, 5.499, 0.0], [0.0, 0.0, 60.0]], "atoms_Å": ["O 5.94 8.25 1.00 held", "Sn 7.86 5.50 2.57 held", "Sn -0.61 3.67 2.16 held", "O 0.59 1.94 2.29 held", "O -1.82 5.39 2.29 held", "O 5.94 8.25 3.62 held", "O 7.86 5.50 4.56 held", "Sn 5.94 8.25 5.63 held", "Sn 1.31 0.92 5.90 held", "O -1.37 4.74 5.74 held", "O 0.14 2.59 5.75 held", "O 7.86 5.50 7.17 held", "O 5.94 8.25 7.78", "Sn 7.85 5.50 9.24", "Sn -0.62 3.67 9.11", "O 0.57 1.98 9.21", "O -1.79 5.36 9.21", "O 5.93 8.25 10.44", "O 3.97 10.97 11.30", "Sn 5.95 8.23 12.53", "Sn 1.30 0.92 12.52", "O -1.38 4.75 12.47", "O 0.15 2.60 12.41", "O 7.86 5.58 13.94", "O 0.70 4.58 1.00 held", "Sn 2.62 1.83 2.57 held", "Sn 2.01 5.50 2.16 held", "O 3.22 3.77 2.29 held", "O 0.80 7.23 2.29 held", "O 0.70 4.58 3.62 held", "O 2.62 1.83 4.56 held", "Sn 0.70 4.58 5.63 held", "Sn 3.93 2.75 5.90 held", "O 1.25 6.58 5.74 held", "O 2.76 4.42 5.75 held", "O 2.62 1.83 7.17 held", "O 0.69 4.58 7.77", "Sn 2.63 1.84 9.25", "Sn 2.01 5.50 9.10", "O 3.18 3.82 9.18", "O 0.83 7.19 9.18", "O 0.71 4.61 10.44", "O -1.17 7.36 11.31", "Sn 0.69 4.58 12.52", "Sn 3.96 2.76 12.69", "O 1.27 6.54 12.69", "O 2.74 4.42 12.67", "O 2.53 1.85 13.96", "O 3.32 6.41 1.00 held", "Sn 5.24 3.67 2.57 held", "Sn 4.63 7.33 2.16 held", "O 5.84 5.60 2.29 held", "O 3.42 9.06 2.29 held", "O 3.32 6.41 3.62 held", "O 5.24 3.67 4.56 held", "Sn 3.32 6.42 5.63 held", "Sn 6.55 4.58 5.90 held", "O 3.87 8.41 5.74 held", "O 5.38 6.25 5.75 held", "O 5.24 3.67 7.17 held", "O 3.32 6.42 7.78", "Sn 5.24 3.67 9.26", "Sn 4.62 7.33 9.11", "O 5.80 5.65 9.18", "O 3.45 9.01 9.18", "O 3.31 6.41 10.48", "O 1.39 9.15 11.31", "Sn 3.34 6.40 12.57", "Sn 6.54 4.55 12.68", "O 3.91 8.39 12.59", "O 5.40 6.25 12.56", "O 5.26 3.65 13.99", "O 1.88 7.85 16.03", "P 2.86 6.64 15.99", "O 2.09 5.32 16.38", "O 3.56 6.48 14.64", "C 4.05 6.84 17.31", "C 5.05 5.69 17.47", "C 5.89 5.86 18.74", "C 6.91 4.75 18.96", "C 7.77 4.97 20.21", "C 8.79 3.86 20.46", "C 9.68 4.11 21.67", "C 10.70 3.00 21.91", "C 11.63 3.25 23.10", "C 12.64 2.12 23.31", "C 13.58 2.36 24.50", "C 14.58 1.22 24.71", "C 15.51 1.44 25.90", "C 16.50 0.30 26.11", "C 17.42 0.52 27.32", "C 18.43 -0.61 27.53", "C 19.36 -0.37 28.72", "C 20.37 -1.50 28.92", "H 2.65 1.18 14.71", "H 4.56 7.80 17.12", "H 3.45 6.98 18.23", "H 4.51 4.73 17.51", "H 5.70 5.65 16.58", "H 6.42 6.83 18.71", "H 5.22 5.92 19.62", "H 6.38 3.78 19.03", "H 7.57 4.67 18.07", "H 8.30 5.93 20.13", "H 7.11 5.06 21.10", "H 8.26 2.89 20.59", "H 9.43 3.74 19.56", "H 9.06 4.23 22.58", "H 10.21 5.07 21.54", "H 11.31 2.86 20.99", "H 10.17 2.03 22.05", "H 11.02 3.38 24.02", "H 12.17 4.20 22.95", "H 12.10 1.17 23.46", "H 13.24 1.98 22.39", "H 14.13 3.31 24.35", "H 12.98 2.50 25.42", "H 15.18 1.08 23.79", "H 14.02 0.27 24.85", "H 14.91 1.58 26.82", "H 16.07 2.39 25.76", "H 15.94 -0.65 26.24", "H 17.12 0.17 25.20", "H 17.96 1.48 27.20", "H 16.80 0.63 28.23", "H 19.04 -0.73 26.61", "H 17.90 -1.57 27.66", "H 19.89 0.59 28.58", "H 18.75 -0.25 29.63", "H 19.86 -2.46 29.11", "H 21.00 -1.64 28.02", "H 21.04 -1.30 29.77", "O 0.40 4.43 14.62", "P -0.96 4.03 15.34", "O -1.86 5.25 15.50", "O -1.67 2.85 14.61", "C -0.42 3.47 16.97", "C 0.68 2.40 16.99", "C 1.52 2.50 18.27", "C 2.62 1.45 18.36", "C 3.53 1.64 19.57", "C 4.55 0.52 19.73", "C 5.52 0.73 20.89", "C 6.50 -0.42 21.07", "C 7.47 -0.22 22.23", "C 8.44 -1.38 22.43", "C 9.40 -1.17 23.59", "C 10.37 -2.33 23.81", "C 11.33 -2.10 24.98", "C 12.30 -3.25 25.20", "C 13.25 -3.02 26.38", "C 14.24 -4.16 26.60", "C 15.18 -3.93 27.79", "C 16.15 -5.08 28.02", "H 8.47 5.26 14.70", "H -0.07 4.40 17.46", "H -1.32 3.16 17.52", "H 0.24 1.40 16.88", "H 1.35 2.54 16.12", "H 1.97 3.51 18.31", "H 0.86 2.43 19.16", "H 2.16 0.44 18.39", "H 3.23 1.48 17.44", "H 4.05 2.62 19.48", "H 2.92 1.72 20.49", "H 4.02 -0.44 19.86", "H 5.13 0.42 18.79", "H 4.94 0.86 21.83", "H 6.07 1.68 20.75", "H 7.07 -0.57 20.13", "H 5.94 -1.37 21.22", "H 6.90 -0.05 23.16", "H 8.05 0.71 22.06", "H 7.86 -2.31 22.60", "H 9.01 -1.55 21.50", "H 9.98 -0.24 23.42", "H 8.82 -0.99 24.52", "H 10.95 -2.50 22.88", "H 9.80 -3.26 23.98", "H 10.74 -1.93 25.90", "H 11.89 -1.16 24.81", "H 11.74 -4.19 25.37", "H 12.89 -3.42 24.28", "H 13.81 -2.07 26.21", "H 12.66 -2.85 27.30", "H 14.84 -4.32 25.69", "H 13.68 -5.10 26.76", "H 15.74 -2.99 27.63", "H 14.57 -3.76 28.70", "H 15.60 -6.02 28.25", "H 16.76 -5.27 27.12", "H 16.84 -4.88 28.85", "H 1.71 8.45 15.12", "H 1.48 4.96 15.65"]}, "run_times": ["rev-vdW-DF2 relaxation of a molecule in VASP, with the learned potential PET-MAD-S choosing the steps, 3 runs (61 atoms): 573 to 789 s each on 32 vCPUs (AMD EPYC).", "single points of a molecule in VASP, in rev-vdW-DF2, optB88-vdW, BEEF-vdW (61 atoms): 480 s on 32 vCPUs (AMD EPYC).", "single points of a molecule in VASP, in r²SCAN+rVV10 (61 atoms): 666 s on 32 vCPUs (Intel Xeon).", "search over packings with the learned potential PET-MAD-S and D3, 20 runs (74 to 194 atoms): 1,035 to 2,946 s each on 32 vCPUs (AMD EPYC).", "rev-vdW-DF2 relaxation in VASP, with the learned potential PET-MAD-S choosing the steps, 12 runs (72 to 194 atoms): 897 to 5,280 s each on 32 vCPUs (AMD EPYC, Intel Xeon).", "rev-vdW-DF2 relaxation in VASP, with the learned potential PET-MAD-S choosing the steps, 4 runs (48 atoms): 809 to 1,527 s each on 16 vCPUs (AMD EPYC).", "single points in VASP, in rev-vdW-DF2, optB88-vdW, BEEF-vdW, 4 runs (72 to 194 atoms): 1,123 to 2,217 s each on 32 vCPUs (AMD EPYC).", "single points in VASP, in r²SCAN+rVV10, 6 runs (48 to 194 atoms): 1,484 to 3,583 s each on 32 vCPUs (AMD EPYC, Intel Xeon).", "single points in VASP, in rev-vdW-DF2, with spin, 3 runs (109 to 194 atoms): 1,195 to 1,973 s each on 32 vCPUs (AMD EPYC).", "single points in VASP, in rev-vdW-DF2, optB88-vdW, BEEF-vdW, 2 runs (48 atoms): 1,592 to 1,646 s each on 16 vCPUs (AMD EPYC).", "search over packings with the learned potential PET-MAD-S and D3, 10 runs (61 to 109 atoms): 212 to 850 s each on 16 vCPUs (AMD EPYC, Intel Xeon)."]}